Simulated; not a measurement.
{"formula": "CaPt3Al5", "space_group": "Pnma", "property": "orbital make-up of the electronic states", "method": {"name": "r²SCAN, with Löwdin's projections of the states", "program": "our DFT code", "known_error": "In our tests on 61 crystals, our DFT code and VASP agreed within 0.05 eV on a centre and 1 point on a share nine times in ten, but another choice of orbitals often changes a share by 10 to 60% of itself, and typically moves a centre by 0.1 eV, or by 0.3 for an early metal's d and 0.7 for a metal's p."}, "notes": ["Our DFT code projects the states on free atoms' orbitals, made orthogonal by Löwdin's method, and our own script averages over energy, so counts and shares are approximate.", "A shell's centre is the mean energy of the middle 80% of its filled states, over all its element's atoms, and its marks are the means around their 10% and 90% points. Its count includes its share of the bonds, so a formally empty shell has one too.", "Energies are from the Fermi level, and states are counted down to −12 eV, or −17 for Al 3p. A shell may have gaps between its marks, so its centre is a mean and needn't be a level. Weight in a distant band can pull a mark far out, and the centre too.", "Densities of states are of both spins, and are converged to about 5%, except beside narrow peaks and in dips. Those at the Fermi level are averaged over about 0.1 eV, so beside a steep edge they take in its tail.", "The rest of the states lies in shells that aren't named, such as most elements' outer s, or in no orbital, as between the atoms. Most metals' empty p shells aren't projected on, so their neighbours' counts and shares take in part of that weight.", "The empty d shell of Ca is projected on for the shares, and not for the counts.", "The d shell of Ca is wide enough to take in part of the neighbours' states, so its weight at the Fermi level can be too high.", "These states are calculated without spin–orbit coupling, which would split Pt 5d."], "values": {"filled_shells": {"Pt 5d": {"electrons_per_atom": 9.1, "centre_eV": -4.24, "lower_mark_eV": -5.8, "upper_mark_eV": -2.6}, "Al 3p": {"electrons_per_atom": 2.2, "centre_eV": -3.96, "lower_mark_eV": -8.0, "upper_mark_eV": -0.6}}, "states_at_the_fermi_level_per_eV_per_atom": 0.32, "mean_states_per_eV_per_atom_in_ranges_from_the_fermi_level": {"−1.5 to 0 eV": 0.37, "−0.3 to 0 eV": 0.32, "0 to 0.3 eV": 0.32, "0 to 1.5 eV": 0.3}, "shares_at_the_fermi_level_percent": {"Al 3p": 53, "Pt 5d": 17, "Ca 3d": 12, "the rest": 19}, "states_at_the_fermi_level_per_eV_per_atom_of_its_element": {"Ca 3d": 0.34, "Pt 5d": 0.16, "Al 3p": 0.3}}, "structure": {"cell": {"a": 20.479, "b": 4.099, "c": 7.376}, "sites": [["Ca", "4c", 0.1396, 0.25, 0.1192], ["Pt", "4c", 0.2405, 0.25, 0.6216], ["Pt", "4c", 0.4155, 0.25, 0.92], ["Pt", "4c", 0.4269, 0.25, 0.3366], ["Al", "4c", 0.0169, 0.25, 0.3845], ["Al", "4c", 0.1187, 0.25, 0.6457], ["Al", "4c", 0.2909, 0.25, 0.9318], ["Al", "4c", 0.2992, 0.25, 0.3142], ["Al", "4c", 0.4922, 0.25, 0.6294]], "relaxed_in": "r²SCAN", "starting_structure": "a guess, made by putting other elements into another crystal's structure, and relaxing or resizing it with learned potentials"}, "ground_state": {"method": "r²SCAN", "program": "our DFT code", "energy_above_hull_meV_per_atom": 0, "magnetic_order": "none"}, "notes_on_the_results": {"notes": ["Within 1.5 eV of the Fermi level the density of states, per eV and atom and averaged over about 0.1 eV, is highest (0.44) at −1.40 eV. Within 1.5 eV of the Fermi level it is lowest (0.21) at the upper end of that range."]}, "run_times": {"this_property": ["Our DFT code, r²SCAN single point with density of states, 2 runs (36 atoms, 135 k-points, 576-point k-mesh for the density of states): 1.8 to 2.1 min each on 16 vCPUs (AMD EPYC).", "Of these, the runs added for the analysis of the shells (methods run: r²SCAN) used 28 vCPU-minutes.", "Of these, the runs added for the analysis of the Fermi level (methods run: r²SCAN) used 34 vCPU-minutes.", "A calculation may also rest on runs that weren't added for it."]}}